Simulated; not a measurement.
{"material": "amorphous As₂₂Ge₁₆Si₉Se₃₂.₉S₂₀.₁", "family": "chalcogenide glasses", "design": {"Ge": 16, "As": 22, "Sb": 0, "Si": 9, "Ga": 0, "chalcogens": {"Se": 62, "S": 38}}, "nominal_atomic_percent": {"As": 22, "Ge": 16, "Si": 9, "Se": 32.86, "S": 20.14}, "method": "One small cell of this glass, which a learned potential quenched from the melt. r²SCAN-D3 in the DFT code relaxed the atoms without spin, in a cell whose volume the potential had set, and HSE06 was run on the result. A gap lies between a cell's highest filled and lowest empty levels at Γ. The gap without tail states leaves about four orbitals per hundred atoms out of each band. The formation energy is from the elements' crystals, with no correction. The quench is many orders of magnitude faster than any real melt's, and the glass has no hydrogen or pores, so a deposited film may be denser or lighter. This composition may crystallise or unmix when it is really melted. In tests r²SCAN-D3 lowered the potential's resting cells by 20 to 75 meV/atom, so the potential's structures are approximate.", "check_against_measurements": "None of these values has been checked against measurements.", "atoms_in_the_cell": {"As": 18, "Ge": 13, "S": 17, "Se": 27, "Si": 8}, "shows_crystalline_order": false, "formation_energy_ev_per_atom": -0.219, "r2scan_gap_ev": 0.98, "r2scan_gap_without_tail_states_ev": 1.815, "hse06_gap_ev": 1.415, "hse06_gap_without_tail_states_ev": 2.305, "relaxation": {"converged": true, "steps": 20, "energy_change_ev": -2.902, "largest_force_left_ev_per_angstrom": 0.038}, "structure_from_the_learned_potential": {"cubic_cell_side_angstrom": 13.435, "positions_angstrom": {"As": [[10.756, 0.001, 11.214], [9.489, 12.719, 1.09], [11.947, 11.35, 11.884], [11.555, 8.571, 7.916], [9.13, 4.661, 10.521], [9.76, 1.228, 4.313], [12.05, 4.334, 5.64], [10.607, 3.266, 9.103], [10.01, 6.667, 7.489], [4.376, 10.538, 2.974], [11.858, 5.121, 8.031], [4.024, 6.121, 10.323], [5.293, 2.972, 9.367], [6.182, 12.232, 13.076], [13.357, 7.592, 0.56], [9.106, 7.031, 9.765], [8.449, 9.577, 5.969], [11.245, 8.124, 10.408]], "Ge": [[7.803, 11.891, 4.893], [2.222, 12.874, 3.694], [4.807, 7.072, 6.351], [6.79, 3.888, 11.138], [5.159, 0.123, 1.496], [2.081, 6.333, 0.331], [1.456, 2.391, 1.576], [6.86, 5.632, 4.079], [6.395, 0.218, 3.731], [2.763, 8.773, 2.333], [10.226, 5.108, 12.672], [6.979, 2.441, 13.205], [6.008, 4.474, 7.561]], "S": [[12.752, 2.607, 2.548], [3.849, 7.612, 0.766], [4.171, 11.25, 9.107], [7.91, 1.842, 3.233], [6.631, 1.22, 8.851], [7.488, 0.4, 12.205], [2.179, 4.801, 2.092], [1.631, 13.15, 11.03], [9.134, 6.215, 3.713], [2.189, 7.585, 4.143], [5.401, 1.18, 5.574], [7.854, 3.571, 6.629], [0.711, 2.807, 9.706], [9.851, 3.878, 1.075], [1.65, 13.36, 7.822], [4.005, 8.33, 10.812], [0.777, 4.978, 5.354]], "Se": [[7.727, 11.078, 1.086], [5.82, 5.894, 11.923], [2.431, 1.821, 4.025], [4.188, 4.765, 6.069], [4.648, 2.166, 0.427], [11.447, 11.327, 0.787], [8.884, 0.179, 6.418], [1.03, 9.984, 9.402], [6.546, 10.727, 6.76], [6.543, 5.354, 1.644], [10.056, 12.384, 3.464], [6.453, 6.769, 8.035], [2.92, 8.271, 7.161], [9.521, 7.164, 0.154], [12.636, 2.054, 6.206], [2.215, 5.213, 11.687], [5.783, 7.879, 4.352], [12.5, 5.064, 11.997], [3.052, 12.257, 1.522], [12.423, 6.536, 2.552], [11.833, 13.394, 9.049], [10.113, 10.445, 7.5], [13.335, 12.7, 3.944], [3.389, 11.354, 5.025], [0.768, 9.682, 1.447], [10.053, 10.075, 11.126], [12.088, 1.559, 12.464]], "Si": [[12.318, 3.109, 10.797], [8.782, 5.642, 1.718], [0.968, 5.971, 3.485], [3.203, 9.332, 9.137], [7.083, 1.58, 6.805], [2.174, 11.953, 9.339], [0.083, 1.528, 4.169], [0.531, 0.703, 9.469]]}}, "structure_relaxed_by_dft": {"cubic_cell_side_angstrom": 13.435, "positions_angstrom": {"As": [[10.648, 13.313, 10.986], [9.373, 12.523, 1.193], [11.822, 11.301, 11.868], [11.838, 8.348, 7.606], [9.028, 4.769, 10.322], [9.541, 1.033, 4.162], [11.936, 4.203, 5.544], [10.47, 3.279, 8.991], [10.035, 6.635, 7.23], [4.576, 10.301, 3.333], [11.84, 5.053, 7.914], [4.203, 6.226, 10.474], [5.164, 3.163, 9.185], [5.989, 12.217, 13.169], [0.199, 7.56, 0.419], [9.173, 7.164, 9.478], [8.587, 9.522, 6.489], [11.355, 8.164, 10.127]], "Ge": [[7.01, 11.482, 6.291], [2.141, 12.763, 3.572], [4.693, 7.332, 6.34], [6.727, 3.833, 11.089], [4.99, 0.188, 1.569], [2.33, 6.237, 0.425], [1.365, 2.444, 1.572], [7.395, 6.028, 4.262], [6.305, 13.383, 3.832], [2.909, 8.742, 2.394], [10.227, 5.179, 12.474], [6.984, 2.37, 13.324], [5.935, 4.639, 7.372]], "S": [[12.617, 2.528, 2.556], [4.086, 7.447, 1.008], [4.184, 11.296, 9.281], [7.767, 1.624, 2.999], [6.568, 1.425, 8.786], [7.209, 0.32, 12.141], [2.264, 4.739, 2.213], [1.636, 13.251, 11.139], [9.594, 6.278, 3.576], [2.063, 7.615, 4.154], [5.278, 1.341, 5.509], [7.769, 3.691, 6.444], [0.622, 2.859, 9.663], [9.844, 3.919, 0.829], [1.79, 0.024, 7.905], [4.007, 8.422, 10.965], [0.642, 5.021, 5.365]], "Se": [[7.676, 10.872, 0.888], [6.142, 6.074, 11.831], [2.236, 1.75, 3.976], [4.288, 5.081, 5.687], [4.56, 2.227, 0.422], [11.357, 11.228, 0.764], [8.735, 0.262, 6.447], [1.019, 10.104, 9.525], [7.278, 10.226, 8.372], [6.709, 5.382, 2.029], [9.755, 12.149, 3.546], [6.376, 6.907, 7.979], [2.77, 8.313, 7.318], [9.499, 7.205, 13.435], [12.499, 1.936, 6.162], [2.557, 5.032, 11.867], [5.819, 8.688, 4.663], [12.517, 5.072, 11.831], [2.811, 12.459, 1.362], [12.54, 6.514, 2.279], [12.013, 13.233, 8.998], [10.792, 10.356, 6.886], [13.268, 12.536, 3.982], [3.288, 11.346, 5.071], [1.096, 9.63, 1.159], [10.076, 10.085, 10.716], [11.766, 1.578, 12.302]], "Si": [[12.174, 3.127, 10.676], [8.914, 5.681, 1.665], [0.933, 5.944, 3.473], [3.179, 9.393, 9.269], [6.959, 1.7, 6.703], [2.213, 12.049, 9.465], [13.35, 1.381, 4.139], [0.582, 0.741, 9.52]]}}, "run_times": ["a learned potential's quench at 0.5 K/ps in LAMMPS, 4 melts to a run, 4 runs (399 to 401 atoms): 6,306 to 7,694 s each on 4 vCPUs (AMD EPYC).", "a learned potential's quench of 6 small cells in LAMMPS (80 atoms): 224 s on 4 vCPUs (AMD EPYC).", "r²SCAN-D3 relaxation, 6 runs (80 to 83 atoms): 148 to 320 s each on 16 vCPUs (AMD EPYC).", "r²SCAN-D3 single point, 6 runs (80 to 83 atoms): 9 to 17 s each on 16 vCPUs (AMD EPYC).", "HSE06 single point, 6 runs (80 to 83 atoms): 26 to 49 s each on 16 vCPUs (AMD EPYC)."]}